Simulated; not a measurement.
{"formula": "Fr2BaNb2O7", "space_group": "C2/m", "property": "effective masses", "method": {"name": "r²SCAN without spin–orbit coupling or phonons, as the bare bands' conductivity masses, averaged over each edge's carriers at 300 K", "program": "The DFT code and BoltzTraP2 26.3.1"}, "notes": ["A carrier's mass is the harmonic mean over directions.", "The distance to the next band is the least at one k-point, among the states within 0.1 eV of the edge.", "Spin–orbit coupling on its heavy atoms can change the masses markedly.", "Values are capped at 50 mₑ. A heavier mass is only rough, and the interpolation's noise can make it far too light.", "Coordinates of k are in the reciprocal axes of the conventional cell.", "The remaining notes are on the crystal's structure and ground state.", "Nearly all the compounds of Fr from which the hull is built are copies of like elements' compounds, so a missing competing phase is likelier than usual.", "The gap in r²SCAN is typically 20 to 30% too narrow, by our tests."], "caution": "Some of these results are doubtful; see the notes after them.", "values": {"electron_mass_mₑ": 0.85, "electron_masses_by_direction_mₑ": {"along a": 0.48, "along b": 0.68, "normal to the ab plane": "over 50"}, "electron_density_of_states_mass_mₑ": 1.6, "effective_density_of_conduction_states_at_300_K_per_cm3": 5.1e+19, "conduction_bottom_at": "zone-boundary point k = (0, 0, 0.5)", "distance_to_the_next_conduction_band_eV": 0.07, "hole_mass_mₑ": 3.2, "hole_masses_by_direction_mₑ": {"along a": 2.1, "along b": 2.2, "normal to the ab plane": "over 50"}, "hole_density_of_states_mass_mₑ": 6.3, "effective_density_of_valence_states_at_300_K_per_cm3": 3.9e+20, "valence_top_at": "zone-boundary point k = (1, 0, −0.5)", "distance_to_the_next_valence_band_eV": 0.0}, "structure": {"cell": {"a": 5.809, "b": 5.794, "c": 12.775, "beta": 102.87}, "sites": [["Fr", "4i", 0.1902, 0, 0.376], ["Ba", "2a", 0, 0, 0], ["Nb", "4i", 0.3945, 0, 0.8293], ["O", "2b", 0, 0.5, 0], ["O", "4i", 0.3473, 0, 0.6823], ["O", "8j", 0.1776, 0.2478, 0.8408]], "relaxed_in": "r²SCAN", "starting_structure": "a guess, made by putting other elements into another crystal's structure, with its cell estimated from like compounds, by learned potentials and a fit to DFT's volumes"}, "ground_state": {"method": "r²SCAN", "program": "dft", "energy_above_hull_meV_per_atom": 3, "magnetic_order": "none"}, "notes_on_the_results": {"notes": ["Electrons, whose edge lies at the zone-boundary point k = (0, 0, 0.5): 0.48 mₑ along a, 0.68 along b and over 100000 normal to the ab plane, with a harmonic mean of 0.85. Their density-of-states mass, with all bands and valleys, is 1.61 mₑ. At the edge's own wavevector, the next band lies 0.09 eV higher. Among the states within 0.1 eV of the edge, that vertical distance falls to about 0.07 eV.", "Holes, whose edge lies at the zone-boundary point k = (1, 0, −0.5): 2.08 mₑ along a, 2.25 along b and over 1100 normal to the ab plane, with a harmonic mean of 3.24. Their density-of-states mass, with all bands and valleys, is 6.26 mₑ. At the edge's own wavevector, the next band lies 0.01 eV lower. Among the states within 0.1 eV of the edge, that vertical distance falls to zero."], "on_the_method": {"known_error": "We have no test on bands as narrow as its holes', whose masses depend strongly on the functional, and whose real carriers often hop as small polarons, while in our tests the electrons' masses of 12 semiconductors were 8% off HSE06's."}}, "run_times": {"this_property": ["r²SCAN single point with band energies, 5 runs (12 atoms, 48 k-points): from 15 s (bands at 86 k-points) to 39 s (bands at 320 k-points) on 16 vCPUs, summing to 2.0 min.", "BoltzTraP2, band interpolation and Boltzmann transport (12 atoms, 8 bands, 598 irreducible k-points): 9 s on 4 vCPUs (Intel Xeon).", "Together these used 32 vCPU-minutes."]}}